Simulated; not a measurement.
{"property": "nucleation of a metal on a surface: a small cluster, flat against heaped", "metal": "Nb", "atoms": 2, "substrate": "α-cristobalite SiO₂(101) with 4.9 single silanols per nm²", "series": ["Nb clusters on α-cristobalite SiO₂(101) with 4.9 single silanols per nm², by the number of atoms", "Clusters of 2 atoms on α-cristobalite SiO₂(101) with 4.9 single silanols per nm², by the metal", "Clusters of 2 Nb atoms, by the substrate"], "slab": "The slab was cut from the bulk crystal, with two sheets of tetrahedra. Its lowest layers are held at the bulk's places, and their cut bonds are capped with H. Its top was annealed with the learned potential PET-MAD-S 1.6, and r²SCAN+rVV10 then chose among several forms. Its cell has 112 atoms.", "method": "Plane-wave PAW DFT, with a dipole correction, a 2×2 k-mesh and 0.03 eV of Gaussian smearing, from which the energies are extrapolated to none. r²SCAN+rVV10 (cutoff 570 eV) chose the structures. PBEsol (510 eV) and rev-vdW-DF2 (510 eV) relaxed those again wherever they give a value, with no wider search. All are on r²SCAN+rVV10's lattice. HSE06+D3(BJ) (510 eV) gives single points on r²SCAN+rVV10's structures. In the DFT code each final energy had a search for lower electronic states with collinear spins, which doesn't try every magnetic order. There is no spin–orbit, zero-point or thermal term, and no vibrations were calculated. The free atom is in each method's lowest state, which needn't be the real atom's.", "search": "The learned potentials PET-MAD-S v1.6.0 and PET-OMat-S v1.0.0 (with D3) and a third one relaxed 350 random, grown and altered starts, and any that split or came within 4.3 Å of its periodic image was dropped. r²SCAN+rVV10 at 450 eV on a 1×1 k-mesh shifted off Γ began to relax 20 of their low structures, and went on with 9, of which 5 had the full settings. A potential also chose some of the relaxations' steps, but every structure here ends on DFT's own forces (at most 0.06 eV/Å, or 0.08 in the other relaxed methods).", "definitions": "A cluster is heaped if an atom sits on top of others, or stands over 1.2 Å above one and clearly further from the slab, so an upright one counts. Any other is called flat, and can be tilted, puckered or even three-dimensional. Either may be a saddle. One under which a bond of the slab has parted counts apart, as reacted. Reactions, alloying and defects weren't searched for. But for their difference, the energies are of the lower of flat and heaped, and a positive binding is a gain.", "known_errors": "This method missed our own marks against measurements. In r²SCAN+rVV10, dimers' binding on metals had a median error of 47% (0.09 eV; always guessing the measured median gives 34%), too strong in 6 of 14, with the right sign in 10 of 11 changes over 0.1 eV. Lone atoms' binding, nearly all on metals, had a median error of 26% (0.53 eV; always guessing the measured median gives 15%), too strong in 21 of 26, with the right sign in 48 of 62 changes over 0.1 eV. Whether the flat cluster of six is the lower gave the observed wetting in 50 of 59 pairs, and wrongly said 'wets' in 9 and 'does not wet' in 0, while guessing that metals alone are wetted gets 50. No nitride, silica or passivated face was among these. A search of twice the effort from another seed, on 25 random pairs of this sort, ended over 0.1 eV lower for 8 of 129 structures and as much higher for 1 (by at most 1.2 eV, or 11% of that one's binding against free atoms). It found 6 forms that the first hadn't, and missed 3. With a denser mesh (and a metal one layer thicker) or a wider sheet, the binding per atom of 12 clusters of four against free atoms moved by at most 0.09 eV (2%). Heaped less flat moved by at most 0.11 eV (10% of its mean size), but for one case whose new search missed the lowest heap, by 2.0 eV.", "doubts": ["Some of these results are doubtful; see the notes after them."], "energies_eV": {"heaped less flat, for the whole cluster (positive if flat is lower)": {"r²SCAN+rVV10": 0.21, "rev-vdW-DF2": 0.18, "HSE06+D3(BJ)": 0.15}, "binding per atom, against lone adatoms": {"r²SCAN+rVV10": 1.62, "PBEsol": 2.45, "rev-vdW-DF2": 2.2, "HSE06+D3(BJ)": 1.49}, "binding of the last atom, against a lone adatom": {"r²SCAN+rVV10": 3.24, "PBEsol": 4.9, "rev-vdW-DF2": 4.4, "HSE06+D3(BJ)": 2.98}, "energy per atom over the bulk metal": {"r²SCAN+rVV10": 4.1, "PBEsol": 4.21, "rev-vdW-DF2": 4.11}, "binding per atom, against free atoms": {"r²SCAN+rVV10": 2.66, "PBEsol": 3.49, "rev-vdW-DF2": 3.24, "HSE06+D3(BJ)": 2.55}}, "agreement_on_the_sign": {"heaped less flat, for the whole cluster (positive if flat is lower)": "all 3 methods agree", "binding per atom, against lone adatoms": "all 4 methods agree"}, "changes_of_form": ["In PBEsol the heaped cluster reacted with the surface."], "reacted_over_the_lowest_intact_in_r²SCAN+rVV10_eV": -2.04, "structures_in_r²SCAN+rVV10": {"surface_cell_ang": [[12.86, 0.0], [-2.05, 12.69]], "flat": {"shape": "a line", "raised_atoms": 0, "distances_between_neighbours_ang": [2.21], "each_atom's_nearest_in_the_slab_ang": ["O 2.28, O 2.50", "O 2.16, O 2.29"], "heights_over_the_clean_slab's_highest_atom_but_H_ang": [0.2, 0.63], "largest_move_of_a_slab_atom_but_H_ang": 0.91, "bader_charge_e": 0.92, "atoms'_Hirshfeld_moments_muB": [1.8, -0.2], "moment_of_the_cell_muB": 2.0, "highest_filled_and_lowest_empty_level_on_the_mesh_from_the_vacuum_eV": [-3.45, -2.36], "binding_within_the_cluster_lifted_off_and_frozen_eV": 3.39, "binding_of_that_frozen_cluster_to_the_slab_eV": 1.93, "distance_to_its_periodic_image_ang": 10.7, "atoms_from_its_middle_ang": ["Nb 0.08 -1.08 -0.22", "Nb -0.08 1.08 0.22"], "nearest_slab_atoms_ang": ["O -1.99 1.54 -0.68", "O -0.66 -1.22 -2.37", "O 2.10 1.65 -0.21", "O 2.14 -2.42 -0.68", "Si -1.43 0.30 -1.88", "H -2.21 2.44 -0.94", "H 2.74 1.06 0.22", "H -1.04 3.99 0.11", "H 2.99 -2.27 -0.26", "Si -0.81 -2.78 -2.77", "O 1.09 2.91 -2.22", "Si 2.39 2.07 -1.79"]}, "heaped": {"shape": "a line", "raised_atoms": 1, "distances_between_neighbours_ang": [2.13], "each_atom's_nearest_in_the_slab_ang": ["H 2.65, H 2.79", "H 2.24, H 2.33, O 2.37, O 2.42, O 2.49, O 2.50"], "heights_over_the_clean_slab's_highest_atom_but_H_ang": [2.1, 0.22], "largest_move_of_a_slab_atom_but_H_ang": 0.39, "bader_charge_e": 0.4, "atoms'_Hirshfeld_moments_muB": [0.9, -0.7], "moment_of_the_cell_muB": 0.0, "highest_filled_and_lowest_empty_level_on_the_mesh_from_the_vacuum_eV": [-3.92, -2.65], "binding_within_the_cluster_lifted_off_and_frozen_eV": 3.54, "binding_of_that_frozen_cluster_to_the_slab_eV": 1.57, "distance_to_its_periodic_image_ang": 12.4, "atoms_from_its_middle_ang": ["Nb -0.34 -0.37 0.94", "Nb 0.34 0.37 -0.94"], "nearest_slab_atoms_ang": ["H -1.70 1.26 -0.65", "H 1.56 -1.60 -0.69", "O 1.94 2.11 -1.06", "O 2.02 -1.27 -1.53", "O -1.60 1.83 -1.52", "O -1.00 -0.28 -2.95", "H 2.40 2.45 -0.30", "Si -1.84 1.13 -2.97"]}, "reacted": {"shape": "a line", "distances_between_neighbours_ang": [2.14], "each_atom's_nearest_in_the_slab_ang": ["H 1.92, O 2.37, O 2.57", "H 1.97, O 2.11, O 2.36"], "heights_over_the_clean_slab's_highest_atom_but_H_ang": [0.75, 1.06], "slab_bonds_parted": {"H–O": 1}, "largest_move_of_a_slab_atom_but_H_ang": 0.44, "bader_charge_e": 1.39, "atoms'_Hirshfeld_moments_muB": [1.1, 0.6], "moment_of_the_cell_muB": 2.0, "highest_filled_and_lowest_empty_level_on_the_mesh_from_the_vacuum_eV": [-3.68, -2.61], "distance_to_its_periodic_image_ang": 10.8, "atoms_from_its_middle_ang": ["Nb 0.06 -1.06 -0.15", "Nb -0.06 1.06 0.15"], "nearest_slab_atoms_ang": ["H -1.39 -0.24 0.82", "O -1.44 1.64 -1.33", "O 1.95 1.96 -0.69", "O 2.00 -1.96 -1.17", "O -0.86 -0.76 -2.54", "H 2.59 1.35 -0.31", "H 2.84 -1.76 -0.73", "Si -1.60 0.73 -2.63", "H -1.72 3.62 -0.93"]}}, "states_in_HSE06+D3(BJ)": {"flat": {"moment_of_the_cell_muB": 2.0, "highest_filled_and_lowest_empty_level_on_the_mesh_from_the_vacuum_eV": [-3.68, -2.06]}, "heaped": {"moment_of_the_cell_muB": 0.0, "highest_filled_and_lowest_empty_level_on_the_mesh_from_the_vacuum_eV": [-4.05, -2.19]}, "clean slab": {"band_edges_from_the_vacuum_on_a_2x2_mesh_through_Gamma_eV": [-9.17, -1.4]}, "D3's_part_of_heaped_less_flat_which_can_jump_with_coordination_eV": 0.12}, "lone_adatom": {"binding_against_the_free_atom_eV": {"r²SCAN+rVV10": 1.04, "PBEsol": 1.04, "rev-vdW-DF2": 1.04, "HSE06+D3(BJ)": 1.06}, "in_r²SCAN+rVV10": {"each_atom's_nearest_in_the_slab_ang": ["O 2.27"], "heights_over_the_clean_slab's_highest_atom_but_H_ang": [1.23], "largest_move_of_a_slab_atom_but_H_ang": 0.46, "bader_charge_e": 0.2, "atoms'_Hirshfeld_moments_muB": [4.4], "moment_of_the_cell_muB": 5.0, "highest_filled_and_lowest_empty_level_on_the_mesh_from_the_vacuum_eV": [-3.75, -2.31]}}, "free_atom's_unpaired_electrons": {"r²SCAN+rVV10": 5.0, "PBEsol": 5.0, "rev-vdW-DF2": 5.0, "HSE06+D3(BJ)": 5.0}, "bulk_metal_cohesive_energy_eV": {"r²SCAN+rVV10": 6.76, "PBEsol": 7.7, "rev-vdW-DF2": 7.34}, "clean_slab_in_r²SCAN+rVV10": {"band_edges_from_the_vacuum_on_a_2x2_mesh_through_Gamma_eV": [-8.31, -1.59]}, "notes_on_the_results": {"doubts": ["With 1 and 2 Nb a reacted structure lies lower in r²SCAN+rVV10, so the intact ones that the energies use are only metastable.", "The program questioned the state or energy of the free atom in PBEsol (fractionally_occupied_shell) and the free atom in rev-vdW-DF2 (fractionally_occupied_shell)."]}, "run_times": ["relaxations with a learned potential, and not DFT, 6 runs (113 to 114 atoms): 1 to 25 s each on one shared H100.", "search for a cluster's structures on the learned potential PET-MAD-S v1.6.0, 2 runs (113 to 114 atoms): 627 to 1,019 s each on 8 vCPUs (AMD EPYC).", "search for a cluster's structures on the learned potential PET-OMat-S v1.0.0, 2 runs (113 to 114 atoms): 670 to 1,160 s each on 8 vCPUs (AMD EPYC).", "r²SCAN+rVV10 points of a first look at a cluster, in the DFT code, 14 runs (113 to 114 atoms): 144 to 504 s each on 8 vCPUs (AMD EPYC, AMD EPYC 9755, Intel Xeon).", "r²SCAN+rVV10 points of a first look at a cluster (first steps chosen on PET-MAD-S v1.6.0, corrected to them), in the DFT code, 10 runs (113 to 114 atoms): 193 to 1,025 s each on 8 vCPUs (AMD EPYC, AMD EPYC 9755, Intel Xeon).", "r²SCAN+rVV10 points of a first look at a cluster (first steps chosen on PET-OMat-S v1.0.0, corrected to them), in the DFT code, 6 runs (113 to 114 atoms): 186 to 567 s each on 8 vCPUs (AMD EPYC, AMD EPYC 9755, Intel Xeon).", "r²SCAN+rVV10 points that relax a cluster, in the DFT code, 8 runs (113 to 114 atoms): 196 to 828 s each on 8 vCPUs (AMD EPYC, AMD EPYC 9755, Intel Xeon).", "r²SCAN+rVV10 points that relax a cluster (first steps chosen on PET-MAD-S v1.6.0, corrected to them), in the DFT code, 6 runs (113 to 114 atoms): 248 to 2,127 s each on 8 vCPUs (AMD EPYC, Intel Xeon).", "r²SCAN+rVV10 points that relax a cluster, with the search for lower states (first steps chosen on PET-MAD-S v1.6.0, corrected to them), in the DFT code, 4 runs (113 to 114 atoms): 491 to 874 s each on 16 vCPUs (AMD EPYC, Intel Xeon).", "r²SCAN+rVV10 points that relax a cluster, with the search for lower states, in the DFT code, 4 runs (113 to 114 atoms): 437 to 787 s each on 16 vCPUs (AMD EPYC, Intel Xeon).", "PBEsol points that relax a cluster, with the search for lower states (first steps chosen on PET-MAD-S v1.6.0, corrected to them), in the DFT code (114 atoms): 351 s on 16 vCPUs (AMD EPYC).", "rev-vdW-DF2 points that relax a cluster, with the search for lower states (first steps chosen on PET-MAD-S v1.6.0, corrected to them), in the DFT code (114 atoms): 444 s on 16 vCPUs (Intel Xeon).", "HSE06+D3(BJ) single point of a cluster on its slab, with the search for lower states, in the DFT code, 3 runs (113 to 114 atoms): 1,720 to 2,247 s each on 32 vCPUs (AMD EPYC).", "r²SCAN+rVV10 single points of a cluster lifted off its slab, with the search for lower states, in the DFT code, 2 runs (2 atoms): 163 to 174 s each on 8 vCPUs (AMD EPYC, Intel Xeon).", "PBEsol points that relax a cluster, with the search for lower states, in the DFT code, 4 runs (113 to 114 atoms): 206 to 818 s each on 16 vCPUs (AMD EPYC, Intel Xeon).", "rev-vdW-DF2 points that relax a cluster, with the search for lower states, in the DFT code, 2 runs (113 to 114 atoms): 264 to 857 s each on 16 vCPUs (AMD EPYC).", "r²SCAN+rVV10 relaxation of a clean slab (112 atoms): 195 s on 16 vCPUs (AMD EPYC).", "test of whether clusters break a slab's bonds, on the learned potential PET-MAD-S v1.6.0 (116 atoms): 366 s on 4 vCPUs (AMD EPYC).", "test of whether clusters break a slab's bonds, on the learned potential PET-OMat-S v1.0.0 (116 atoms): 508 s on 4 vCPUs (AMD EPYC).", "drawing of a cluster's random starts, 14 runs (113 to 118 atoms): 3 to 6 s each on 4 vCPUs (AMD EPYC, Intel Xeon).", "PBEsol relaxation of a clean slab, 2 runs (112 atoms): 44 to 84 s each on 16 vCPUs (AMD EPYC).", "rev-vdW-DF2 relaxation of a clean slab, 2 runs (112 atoms): 49 to 113 s each on 16 vCPUs (AMD EPYC).", "r²SCAN+rVV10 single point of a clean slab, with the search for lower states, in the DFT code (112 atoms): 94 s on 16 vCPUs (AMD EPYC).", "r²SCAN+rVV10 states of a free atom in the DFT code (1 atoms): 95 s on 8 vCPUs (AMD EPYC).", "r²SCAN+rVV10 relaxation of a bulk metal in the DFT code (1 atoms): 14 s on 8 vCPUs (AMD EPYC).", "r²SCAN+rVV10 single point of a clean slab, for its band edges, in the DFT code (112 atoms): 8 s on one H200.", "PBEsol single point of a clean slab, with the search for lower states, in the DFT code (112 atoms): 57 s on 16 vCPUs (AMD EPYC).", "PBEsol states of a free atom in the DFT code (1 atoms): 17 s on 8 vCPUs (AMD EPYC).", "PBEsol relaxation of a bulk metal in the DFT code (1 atoms): 14 s on 8 vCPUs (AMD EPYC).", "rev-vdW-DF2 single point of a clean slab, with the search for lower states, in the DFT code (112 atoms): 94 s on 16 vCPUs (AMD EPYC).", "rev-vdW-DF2 states of a free atom in the DFT code (1 atoms): 48 s on 8 vCPUs (AMD EPYC).", "rev-vdW-DF2 relaxation of a bulk metal in the DFT code (1 atoms): 13 s on 8 vCPUs (AMD EPYC).", "HSE06+D3(BJ) single point of a clean slab, with the search for lower states, in the DFT code (112 atoms): 38 s on one H200.", "HSE06+D3(BJ) states of a free atom in the DFT code (1 atoms): 251 s on 8 vCPUs (AMD EPYC).", "HSE06+D3(BJ) single point of a clean slab, for its band edges, in the DFT code (112 atoms): 12 s on one H200."]}